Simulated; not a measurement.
{"material": "R-3m GeSb₂Te₄(0001) on R-3 YI₃(0001)", "family": "junctions of semiconductors and insulators", "design": {"substrate": "YI3", "film": "GeSb2Te4", "fit": 1}, "method": "One abrupt interface between two stoichiometric slabs in vacuum, at 0 K, with the film strained to the substrate. Indices are on the axes of each space group's standard setting. Each crystal was relaxed beforehand in r²SCAN+rVV10 in VASP. The learned potential PET-MAD ranked its faces and endings, and with D3 chose the arrangement, and but for magnetic metals and some other magnets set the film's thinning and inner displacements and each slab's far face, which DFT holds as they are. r²SCAN+rVV10 in our DFT code (PAW, 480 eV, dipole correction) relaxed up to 6 Å on each side of the interface, and the same atoms of each slab alone, for up to three pairs of endings. The values are those of the pair with the highest work of separation less the cost of its two cuts, which is the potential's less what the bare slabs gain in DFT. Band edges are those of the unstrained bulk crystals in HSE06, plus any spin–orbit shift, lined up by the atoms' potentials in each slab's middle, and followed to the interface along any field there. The spin–orbit shifts of GeSb₂Te₄ are HSE06's own, on that build. They're how far the whole zone's edges move, against the mean potential, when the coupling is turned on. The spin–orbit shifts of YI₃ are from r²SCAN in VASP.", "check_against_measurements": {"summary": "The valence offsets were compared with published measurements on 103 pairs, whatever face was measured, and the conduction offsets on 40, many of them derived from measured gaps. They were 0.91 and 0.93 eV off (root mean square). Half of the valence offsets were within 0.38 eV, but 19 missed by over 1 eV, and the worst by 3.9 eV. Sorted afterwards, those with a face that is said to be made neutral by a partly filled plane, or with a warning of a field, did no better than predicting no change, and those with a gap of over 6 eV were about 1.2 eV off. The work and the dipole are unchecked. About a fifth of the library was added after this comparison: most of its magnets, ordered alloys and semimetals, every crystal of over 24 atoms, and those with Pr, Nd or a noble gas.", "properties": {"valence offset": {"bar": "missed, with a mean error in a change of 0.92 eV, against a bar of 0.35 and 1.76 for predicting no change", "least_change_taken_as_resolved": "0.95 eV"}, "conduction offset": {"bar": "missed, with a mean error in a change of 0.70 eV, against a bar of 0.35 and 1.42 for predicting no change", "least_change_taken_as_resolved": "0.95 eV"}}}, "known_limit": "Our DFT code often warns that a k-mesh, which is shifted off Γ, lacks the crystal's symmetry. For 107 bulk crystals with that warning, the HSE06 gaps were within 0.1 eV of VASP's. Its effect on the slabs is untested.", "warnings": ["GeSb₂Te₄ is a small ordered cell, which stands for a crystal whose mixed atoms are usually disordered. Its gap and band edges may differ from a random one's by a few tenths of an eV.", "Nothing tests how far the two crystals would react in time, or whether this interface could be grown. Other faces, endings or oxygen contents can give very different values."], "caution": "Some of these results are doubtful; see the notes after them.", "substrate": {"formula": "YI3", "space_group": "R-3", "lattice_lengths_A": [7.508, 7.508, 20.867], "face": "(0001)", "cells_in_the_ending": 1, "outer_planes_before_relaxing": "I₃, Y₂ at 1.8 Å", "on_the_relaxed_bare_face": "each element's outermost atom lies at a depth of 0.0 Å for I and 1.8 Å for Y", "hse06_gap_eV": 3.38, "r2scan_rvv10_gap_without_spin_orbit_coupling_eV": 3.11, "spin_orbit_coupling_included": true, "bare_ionisation_energy_eV": 6.66, "bare_electron_affinity_eV": 3.28}, "film": {"formula": "GeSb2Te4", "space_group": "R-3m", "lattice_lengths_A": [4.26, 4.26, 41.25], "face": "(0001)", "cells_in_the_ending": 1, "outer_planes_before_relaxing": "Te, Sb at 1.7 Å", "on_the_relaxed_bare_face": "each element's outermost atom lies at a depth of 0.0 Å for Te, 1.7 Å for Sb and 5.3 Å for Ge", "note": "The lattice lengths are the unstrained crystal's, and the bare levels the strained film's.", "hse06_gap_eV": 0.12, "r2scan_rvv10_gap_without_spin_orbit_coupling_eV": 0.31, "spin_orbit_coupling_included": true, "bare_ionisation_energy_eV": 4.64, "bare_electron_affinity_eV": 4.52}, "fit": "3 cells of GeSb₂Te₄(0001) on 1 of YI₃(0001), with [1-100] along [1-210], in 48.8 Å² and 66 atoms; the film is strained by +1.8% and +1.8% in the plane and −2.0% along its normal", "values": {"valence_offset_eV": 2.13, "conduction_offset_eV": -1.12, "work_of_separation_J_per_m2": 0.23, "shortest_distance_across_A": 4.15, "interface_dipole_eV": 0.11, "alignment": "straddling (type I), with the lower conduction edge in GeSb₂Te₄ and the higher valence edge in GeSb₂Te₄"}, "standard_errors": {}, "definitions": {"valence_offset_eV": "The film's valence edge less the substrate's.", "conduction_offset_eV": "The film's conduction edge less the substrate's.", "work_of_separation_J_per_m2": "The energy to part the interface into two relaxed slabs, with the film still strained.", "shortest_distance_across_A": "The shortest distance between an atom of the substrate and one of the film.", "interface_dipole_eV": "How far joining raises the film's levels against the substrate's, from where a common vacuum level puts them."}, "search": ["the learned potential PET-MAD, with D3's dispersion, relaxed 32 placings, and has a work of separation of 0.21 J/m² for this one", "YI₃ ends, before relaxing and in one cell of its face, in I₃, Y₂ at 1.8 Å", "GeSb₂Te₄ ends, before relaxing and in one cell of its face, in Te, Sb at 1.7 Å"], "other_endings": [], "bonding": "shortest distance across 4.15 Å (Te–I, the film's atom first); contacts within 1.17 times their covalent radii and 0.7 Å of both atoms' shortest: none", "structure": {"cell_A": [[7.508, 0.0, 0.0], [-3.754, 6.502, 0.0], [0.0, 0.0, 60.48]], "symbols": "I I I Y Y I I I I I I Y Y I I I I I I Y Y I I I Te Sb Te Ge Te Sb Te Te Sb Te Ge Te Sb Te Te Sb Te Ge Te Sb Te Te Sb Te Ge Te Sb Te Te Sb Te Ge Te Sb Te Te Sb Te Ge Te Sb Te", "substrate_atoms": 24, "positions_from_the_learned_potential_A": [[-1.29, 6.43, 7.85], [2.46, 4.4, 7.84], [-1.17, 2.16, 7.84], [3.75, 6.5, 9.6], [-0.01, 4.33, 9.6], [-2.47, 4.4, 11.35], [1.29, 6.43, 11.35], [1.17, 2.17, 11.35], [2.47, 4.27, 14.8], [6.22, 2.23, 14.8], [2.58, 0.01, 14.8], [-0.0, 4.33, 16.55], [3.75, 2.17, 16.57], [1.28, 2.23, 18.31], [-2.46, 4.27, 18.31], [1.18, 6.5, 18.31], [6.2, 2.08, 21.74], [2.43, 0.04, 21.74], [2.54, 4.31, 21.74], [3.73, 2.14, 23.47], [3.73, 6.48, 23.49], [5.0, 0.02, 25.22], [1.26, 2.09, 25.22], [4.92, 4.3, 25.22], [-0.06, 4.28, 52.64], [-1.31, 6.45, 50.98], [1.19, 6.45, 49.0], [-0.06, 4.28, 47.36], [-1.31, 6.45, 45.7], [4.95, 4.29, 43.72], [-0.06, 4.28, 42.06], [-1.31, 6.45, 39.19], [1.19, 6.45, 37.53], [-0.06, 4.28, 35.55], [-1.31, 6.45, 33.89], [4.95, 4.29, 32.26], [-0.05, 4.28, 30.27], [-1.3, 6.44, 28.61], [3.69, 6.45, 52.64], [6.2, 2.12, 50.98], [1.19, 2.12, 49.0], [3.69, 6.45, 47.36], [6.2, 2.11, 45.7], [1.19, 6.45, 43.72], [3.7, 6.45, 42.06], [6.2, 2.11, 39.19], [1.19, 2.12, 37.53], [3.69, 6.45, 35.55], [6.19, 2.12, 33.89], [1.2, 6.46, 32.26], [3.7, 6.45, 30.27], [6.21, 2.12, 28.61], [3.69, 2.11, 52.64], [2.44, 4.29, 50.98], [4.95, 4.28, 49.0], [3.69, 2.12, 47.36], [2.45, 4.28, 45.7], [1.19, 2.12, 43.72], [3.7, 2.11, 42.06], [2.44, 4.28, 39.19], [4.94, 4.28, 37.53], [3.69, 2.11, 35.55], [2.44, 4.28, 33.89], [1.2, 2.11, 32.27], [3.7, 2.11, 30.27], [2.44, 4.29, 28.61]], "relaxed_positions_A": [[-1.29, 6.43, 7.85], [2.46, 4.4, 7.84], [-1.17, 2.16, 7.84], [3.75, 6.5, 9.6], [-0.01, 4.33, 9.6], [-2.47, 4.4, 11.35], [1.29, 6.43, 11.35], [1.17, 2.17, 11.35], [2.47, 4.27, 14.8], [6.22, 2.23, 14.8], [2.58, 0.01, 14.8], [0.0, 4.33, 16.55], [3.75, 2.17, 16.57], [1.28, 2.23, 18.31], [-2.46, 4.27, 18.31], [1.18, 6.5, 18.31], [6.2, 2.08, 21.74], [2.44, 0.04, 21.74], [2.55, 4.31, 21.74], [3.73, 2.14, 23.49], [3.73, 6.48, 23.49], [5.0, 0.03, 25.23], [1.26, 2.09, 25.24], [4.91, 4.31, 25.24], [-0.05, 4.28, 52.66], [-1.31, 6.46, 50.99], [1.2, 6.45, 49.01], [-0.06, 4.29, 47.38], [-1.3, 6.45, 45.72], [4.95, 4.29, 43.74], [-0.05, 4.28, 42.08], [-1.31, 6.45, 39.21], [1.19, 6.45, 37.54], [-0.05, 4.28, 35.57], [-1.31, 6.45, 33.91], [4.95, 4.28, 32.25], [-0.06, 4.28, 30.27], [-1.3, 6.44, 28.61], [3.7, 6.45, 52.66], [6.2, 2.12, 50.99], [1.2, 2.12, 49.01], [3.7, 6.45, 47.38], [6.2, 2.11, 45.72], [1.2, 6.45, 43.74], [3.7, 6.45, 42.08], [6.2, 2.12, 39.21], [1.19, 2.12, 37.54], [3.7, 6.45, 35.57], [6.2, 2.12, 33.91], [1.2, 6.46, 32.25], [3.7, 6.45, 30.27], [6.21, 2.13, 28.61], [3.7, 2.11, 52.66], [2.45, 4.29, 50.99], [4.95, 4.28, 49.01], [3.7, 2.12, 47.38], [2.45, 4.28, 45.72], [1.2, 2.12, 43.74], [3.7, 2.11, 42.08], [2.45, 4.28, 39.21], [4.95, 4.29, 37.54], [3.7, 2.12, 35.57], [2.45, 4.29, 33.91], [1.2, 2.11, 32.25], [3.7, 2.12, 30.27], [2.44, 4.29, 28.61]], "largest_force_eV_per_A": 0.013}, "notes_on_the_results": {"warnings": ["Spin–orbit coupling may close or invert GeSb₂Te₄'s gap, so its edges may be out by a few tenths of an eV.", "The comparison with measurements had no search of the whole zone, and took every spin–orbit shift from r²SCAN, so it doesn't test how the edges of GeSb₂Te₄ are found here."]}, "run_times": ["structure search with the learned potential PET-MAD and D3 (66 atoms): 93 s on 16 vCPUs (Intel Xeon).", "r²SCAN+rVV10 potentials and edges of a bulk crystal in our DFT code, 2 runs (7 to 8 atoms): 7 to 18 s each on 16 vCPUs (AMD EPYC, Intel Xeon).", "HSE06 band edges of a bulk crystal in our DFT code, 2 runs (7 to 8 atoms): 19 to 31 s each on 16 vCPUs (AMD EPYC, Intel Xeon).", "r²SCAN+rVV10 relaxation of a slab in our DFT code, 3 runs (24 to 66 atoms): 43 to 524 s each on 16 vCPUs (AMD EPYC, Intel Xeon).", "r²SCAN+rVV10 single point of a slab in our DFT code, 3 runs (24 to 66 atoms): 27 to 182 s each on 16 vCPUs (Intel Xeon).", "HSE06 band edges of YI₃, at listed points and over the zone, in our DFT code (8 atoms): 19 s on 16 vCPUs (AMD EPYC).", "HSE06 band edges of GeSb₂Te₄, at listed points and over the zone, in our DFT code (7 atoms): 35 s on 16 vCPUs (Intel Xeon).", "HSE06 band edges of GeSb₂Te₄ over the zone, without and with spin–orbit coupling, each started from r²SCAN, in our DFT code (7 atoms): 131 s on 16 vCPUs (Intel Xeon)."]}